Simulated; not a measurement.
{"property": "how strain changes a point defect's energies", "host": "β-Ga2O3", "formula": "Ga2O3", "defect": "Be on a site of Ga paired with Zn on a site of Ga", "symbol": "Be_Ga–Zn_Ga", "method": "Plane-wave PAW DFT, in a supercell of 170 sites with one k-point away from Γ, Gaussian smearing of 0.01 eV and no symmetry, at 0 K and without vibrations, dispersion or spin–orbit coupling. Each charge starts from its own lowest site, structure and spin, which a search of many sites, rebonded shapes and random moves had found in r²SCAN and HSE06, without strain and with an older build. HSE06 relaxed the atoms to 0.005 eV/Å without strain, and to 0.01 at each strain of the series. DD-r²SCAN and r²SCAN each moved the atoms again, without strain. Each method has its own lattice and elastic constants, and its cutoff's middle is 510 eV in HSE06, 570 eV in DD-r²SCAN and 570 eV in r²SCAN. DD-r²SCAN is a dielectric-dependent global hybrid on r²SCAN, whose 26.5% of exact exchange is the inverse of r²SCAN's optical permittivity. G₀W₀ gives only the slope of the host's gap, on r²SCAN's orbitals and lattice and among 4×2×2 k-points, and warned that its gap or screening isn't converged. Each relaxed cell was searched for lower electronic states, with an open shell's net spin held. A strained one starts from the unstrained structure and magnetic order, so another form may come lower under strain. Dipoles come from the stress less the perfect supercell's, averaged over the defect's own symmetry. Charged formation energies have Kumagai and Oba's correction, with r²SCAN's static permittivity and its slope in the strain. Their dipoles take the band edge's own slope, in place of the program's estimated offset.", "known_error": "Against measurements, and as a share of their mean size, HSE06 missed the volumes of 12 dopants in Si, Ge, GaAs and diamond by 20% on average, the pressure shifts of 16 levels in Si, Ge, GaAs and InP by 19%, and the traceless dipoles of 6 defects in Si and diamond by 26%, with every clear sign right. Most of those levels' shifts are largely the band's own. No other host was checked, and so no oxide or nitride.", "definitions": "Strain and stress are positive in tension. The conventional cell's a lies along x and its b in the plane of x and y, and tensors are listed as xx, yy, zz, yz, xz and xy. The elastic dipole is minus the formation energy's slope in the strain, with the atoms' chemical potentials fixed. The relaxation volume is that energy's slope in the pressure, where 1 Å³ is 6.24 meV/GPa. It's the crystal's change of volume at a fixed number of sites. An atom's listed neighbours are only its nearest, and may leave out bonds that are over about a tenth longer. A charged defect's values depend on where its electrons go, and have the Fermi level tied to the valence band's top unless they name the conduction band. Where a strain splits either edge, dipoles and slopes take its mean, while the series takes the highest valence state and the lowest conduction one. Under biaxial strain the crystal is a film on the named plane with a free face, and under uniaxial stress a bar along the named direction with free sides, both by linear elasticity. The values hold only for the printed form and its copies under the host's symmetry. Any form on an unlike site or along an unlike bond wasn't strained, though it can lie close in energy and have slopes of the other sign.", "notes": ["At the charge -2: In the search this pair lay above its separated parts at every Fermi level, so it isn't bound, and would last only while they can't move.", "By the search it can also take the charge +1 and +2, at which it wasn't strained.", "All the methods share a supercell and k-point that needn't have the host's symmetry. Where an unpaired electron has nearly equal orbitals to choose from, that can pick one or turn the dipole."], "host_crystal": {"space_group": "C2/m", "a_b_c_Å": {"HSE06": [12.279, 3.042, 5.808], "DD-r²SCAN": [12.163, 3.017, 5.77], "r²SCAN": [12.256, 3.04, 5.809]}, "β_in_HSE06_degrees": 103.8, "volume_per_atom_Å3": {"HSE06": 10.53, "DD-r²SCAN": 10.28, "r²SCAN": 10.51}, "bulk_modulus_GPa": {"HSE06": 181, "DD-r²SCAN": 197, "r²SCAN": 181}, "elastic_constants_in_HSE06_GPa": {"C11": 246, "C12": 127, "C13": 135, "C15": -19, "C22": 357, "C23": 81, "C25": 14, "C33": 358, "C35": 8, "C44": 52, "C46": 18, "C55": 76, "C66": 99}, "band_gap_eV": {"HSE06": 4.19, "DD-r²SCAN": 5.74, "r²SCAN": 3.02}, "gap_under_pressure_meV_per_GPa": {"HSE06": 46.3, "DD-r²SCAN": 44.7, "r²SCAN": 45.0, "G₀W₀": 53.8}, "dipole_to_add_per_unit_charge_for_the_conduction_band_in_HSE06_eV": [8.4, 7.8, 9.0, 0.0, -0.6, 0.0]}, "states": [{"charge": 0, "net_spin_μB": 0, "structure_in_HSE06": {"point_group_within_0.1_Å": "1", "in_words": "One Be has 4 O at 1.58 to 1.66 Å, and lies 0.37 Å from a site of Ga, which in the perfect crystal has 4 neighbours at a mean 1.84 Å. One Zn has 5 O at 1.96 to 2.13 Å, and lies 0.17 Å from a site of Ga, which in the perfect crystal has 6 neighbours at a mean 2.00 Å. The host's other largest moves are O by 0.86 Å and O by 0.62 Å.", "nearest_atoms_Å": ["Be -0.02 0.73 1.67", "Zn 0.01 -0.73 -1.67", "O 0.95 -0.51 1.70", "O -1.24 0.86 2.67", "O -0.08 1.45 0.18", "O 0.66 2.18 1.24", "O 1.91 -0.60 -1.20", "O -0.43 -2.20 -0.39", "O 0.10 -2.25 -3.06", "O -1.97 -0.58 -2.28", "O 0.11 1.00 -2.92"]}, "Bader_charges_and_volumes_in_HSE06": "Be +1.75 e and 1.5 Å³; Zn +1.39 e and 9.4 Å³; the perfect host's Ga +2.01 e and 7.7 Å³; the perfect host's O -1.34 e and 12.4 Å³", "elastic_dipole_eV": {"HSE06": [2.7, 0.9, -1.0, -1.5, -0.2, 0.9], "DD-r²SCAN": [2.2, 0.9, -1.4, -1.8, -0.4, 0.8], "r²SCAN": [1.8, 0.5, -1.7, -1.7, -0.5, 0.7]}, "relaxation_volume_Å3": {"HSE06": 1.0, "DD-r²SCAN": 0.7, "r²SCAN": 0.4}, "slopes_of_the_formation_energy": {"meV_per_%_of_biaxial_strain": {"(0 0 1)": {"HSE06": -41, "DD-r²SCAN": -39, "r²SCAN": -33}}, "meV_per_%_of_strain_under_uniaxial_stress": {"[1 0 0]": {"HSE06": -27, "DD-r²SCAN": -22, "r²SCAN": -20}}}}, {"charge": -1, "net_spin_μB": 1, "structure_in_HSE06": {"point_group_within_0.04_Å": "1", "in_words": "One Be has 4 O at 1.62 to 1.81 Å, and lies 0.24 Å from a site of Ga, which in the perfect crystal has 4 neighbours at a mean 1.84 Å. One Zn has 6 O at 1.99 to 2.19 Å, and lies on a site of Ga, which in the perfect crystal has 6 neighbours at a mean 2.00 Å. The largest moments, in μB, are 0.86 on O.", "nearest_atoms_Å": ["Be 0.09 0.79 1.56", "Zn -0.09 -0.79 -1.57", "O 0.97 2.15 1.66", "O 0.94 -0.59 1.62", "O -1.24 0.77 2.59", "O -0.37 0.89 -0.18", "O 1.87 -0.74 -1.24", "O -0.49 -2.35 -0.39", "O -2.05 -0.73 -2.31", "O 0.04 -2.38 -3.05", "O 0.05 0.87 -2.99"]}, "Bader_charges_and_volumes_in_HSE06": "Be +1.76 e and 1.5 Å³; Zn +1.40 e and 8.6 Å³", "elastic_dipole_eV": {"HSE06": [-3.1, -5.1, -2.8, 0.0, 1.5, 0.2], "DD-r²SCAN": [-3.2, -5.1, -2.8, 0.1], "r²SCAN": [-3.5, -5.5, -4.2, 0.2, 1.5, 0.5]}, "relaxation_volume_Å3": {"HSE06": -3.1, "DD-r²SCAN": -2.9, "r²SCAN": -3.7}, "relaxation_volume_with_the_Fermi_level_at_the_conduction_band_Å3": {"HSE06": -10.5, "DD-r²SCAN": -10.1, "r²SCAN": -10.9}, "slopes_of_the_formation_energy": {"meV_per_%_of_biaxial_strain": {"(0 0 1)": {"HSE06": 63, "DD-r²SCAN": 63, "r²SCAN": 61}}, "meV_per_%_of_strain_under_uniaxial_stress": {"[1 0 0]": {"HSE06": 2, "DD-r²SCAN": 3, "r²SCAN": -1}}}}, {"charge": -2, "net_spin_μB": 0, "structure_in_HSE06": {"point_group_within_0.1_Å": "1", "in_words": "One Be has 3 O at 1.59 to 1.68 Å and 1 O at 1.89 Å, and lies on a site of Ga, which in the perfect crystal has 4 neighbours at a mean 1.84 Å. One Zn has 6 O at 1.99 to 2.24 Å, and lies on a site of Ga, which in the perfect crystal has 6 neighbours at a mean 2.00 Å.", "nearest_atoms_Å": ["Be -1.38 -0.74 -0.30", "Zn 1.37 0.74 0.30", "O -0.59 0.61 -0.01", "O -0.52 -2.12 0.01", "O -1.87 -0.76 -1.90", "O -2.76 -0.76 1.00", "O 1.92 -0.84 -0.85", "O 1.85 2.37 -0.84", "O 3.40 0.78 1.11", "O 1.31 -0.85 1.81", "O 1.30 2.40 1.81"]}, "Bader_charges_and_volumes_in_HSE06": "Be +1.76 e and 1.5 Å³; Zn +1.39 e and 8.6 Å³", "elastic_dipole_eV": {"HSE06": [-1.2, -3.7, -3.3, 0.0, -0.1, 0.3], "r²SCAN": [-1.3, -3.6, -4.0, 0.0, 0.2, 0.3]}, "relaxation_volume_Å3": {"HSE06": -2.2, "DD-r²SCAN": -2.3, "r²SCAN": -2.3}, "relaxation_volume_with_the_Fermi_level_at_the_conduction_band_Å3": {"HSE06": -17.0, "DD-r²SCAN": -16.6, "r²SCAN": -16.8}, "slopes_of_the_formation_energy": {"meV_per_%_of_biaxial_strain": {"(0 0 1)": {"HSE06": 29, "DD-r²SCAN": 33, "r²SCAN": 23}}, "meV_per_%_of_strain_under_uniaxial_stress": {"[1 0 0]": {"HSE06": -9, "DD-r²SCAN": -6, "r²SCAN": -12}}}}], "levels": [{"transition": "(0/-1)", "above_the_valence_band_eV": {"HSE06": 1.43, "DD-r²SCAN": 1.74, "r²SCAN": 0.32}, "growth_of_its_distance_from_the_valence_band_meV_per_GPa": {"HSE06": -26, "DD-r²SCAN": -22, "r²SCAN": -26}, "growth_of_its_distance_from_the_conduction_band_meV_per_GPa": {"HSE06": 72, "DD-r²SCAN": 67, "r²SCAN": 71}}, {"transition": "(-1/-2)", "notes": ["These charges' lowest forms are different centres, on unlike sites, along unlike axes or with their parts exchanged. So this level and its shifts hold only if the defect can move from one to the other."], "above_the_valence_band_eV": {"HSE06": 1.82, "DD-r²SCAN": 2.67, "r²SCAN": 1.0}, "growth_of_its_distance_from_the_valence_band_meV_per_GPa": {"HSE06": 6, "DD-r²SCAN": 4, "r²SCAN": 9}, "growth_of_its_distance_from_the_conduction_band_meV_per_GPa": {"HSE06": 41, "DD-r²SCAN": 41, "r²SCAN": 36}}], "agreement_of_the_methods": "Each of the defect's volumes and slopes has 3 methods. Of the 14 that aren't close to zero, they agree on every sign, and their range is a median 17% of the largest size. They agree on the order of the charges' volumes.", "series_in_HSE06": {"hydrostatic_pressure": {"volume_change_%": [-1.5, 0.0, 1.5], "pressure_GPa": [2.8, 0.0, -2.63], "band_gap_eV": [4.316, 4.19, 4.065], "charge_0": {"change_in_formation_energy_meV": [11, 0, -23], "mean_distance_from_Be_to_its_4_nearest_O_Å": [1.613, 1.619, 1.626], "mean_distance_from_Zn_to_its_5_nearest_O_Å": [2.036, 2.047, 2.057]}, "charge_-1": {"change_in_formation_energy_meV": [-57, 0, 49], "mean_distance_from_Be_to_its_4_nearest_O_Å": [1.673, 1.684, 1.694], "mean_distance_from_Zn_to_its_6_nearest_O_Å": [2.096, 2.107, 2.119]}, "charge_-2": {"change_in_formation_energy_meV": [-43, 0, 30], "mean_distance_from_Be_to_its_3_nearest_O_Å": [1.638, 1.639, 1.632], "mean_distance_from_Zn_to_its_5_nearest_O_Å": [2.08, 2.091, 2.101]}, "(0/-1)_above_the_valence_band_eV": [1.366, 1.434, 1.506], "(-1/-2)_between_different_centres_above_the_valence_band_eV": [1.836, 1.823, 1.804]}, "biaxial_strain_on_(0 0 1)": {"strain_%": [-2.0, -1.0, 0.0, 1.0, 2.0], "stress_GPa": [-7.17, -3.62, 0.0, 3.62, 7.17], "volume_change_per_unit_strain": 1.39, "band_gap_eV": [4.386, 4.293, 4.19, 4.038, 3.861], "rise_of_the_valence_top_beyond_its_mean_slope_meV": [-2, -1, 0, 41, 98], "charge_0": {"change_in_formation_energy_meV": [42, 31, 0, -52, -128], "mean_distance_from_Be_to_its_4_nearest_O_Å": [1.606, 1.612, 1.619, 1.626, 1.633], "mean_distance_from_Zn_to_its_5_nearest_O_Å": [2.026, 2.036, 2.047, 2.058, 2.069]}, "charge_-1": {"change_in_formation_energy_meV": [-136, -66, 0, 16, 3], "mean_distance_from_Be_to_its_4_nearest_O_Å": [1.67, 1.676, 1.684, 1.691, 1.698], "mean_distance_from_Zn_to_its_6_nearest_O_Å": [2.084, 2.095, 2.107, 2.119, 2.132]}, "charge_-2": {"change_in_formation_energy_meV": [-80, -34, 0, -60, -167], "mean_distance_from_Be_to_its_3_nearest_O_Å": [1.63, 1.634, 1.639, 1.644, 1.649], "mean_distance_from_Zn_to_its_5_nearest_O_Å": [2.072, 2.081, 2.091, 2.101, 2.113]}, "(0/-1)_above_the_valence_band_eV": [1.256, 1.338, 1.434, 1.503, 1.566], "(-1/-2)_between_different_centres_above_the_valence_band_eV": [1.879, 1.854, 1.823, 1.747, 1.652]}, "uniaxial_stress_along_[1 0 0]": {"strain_%": [-1.0, 0.0, 1.0], "stress_GPa": [-1.6, 0.0, 1.59], "volume_change_per_unit_strain": 0.39, "band_gap_eV": [4.221, 4.19, 4.157], "charge_0": {"change_in_formation_energy_meV": [22, 0, -32], "mean_distance_from_Be_to_its_4_nearest_O_Å": [1.619, 1.619, 1.62], "mean_distance_from_Zn_to_its_5_nearest_O_Å": [2.043, 2.047, 2.051]}, "charge_-1": {"change_in_formation_energy_meV": [-1, 0, -2], "mean_distance_from_Be_to_its_4_nearest_O_Å": [1.682, 1.684, 1.685], "mean_distance_from_Zn_to_its_6_nearest_O_Å": [2.106, 2.107, 2.109]}, "charge_-2": {"change_in_formation_energy_meV": [7, 0, -15], "mean_distance_from_Be_to_its_3_nearest_O_Å": [1.643, 1.639, 1.634], "mean_distance_from_Zn_to_its_5_nearest_O_Å": [2.087, 2.091, 2.095]}, "(0/-1)_above_the_valence_band_eV": [1.412, 1.434, 1.464], "(-1/-2)_between_different_centres_above_the_valence_band_eV": [1.831, 1.823, 1.81]}}, "run_times": ["HSE06 relaxation and search for lower states of the perfect supercell, in the DFT code (170 atoms): 29 s on one H200.", "HSE06 relaxation and search for lower states, in the DFT code, 3 runs (170 atoms): 32 to 42 s each on one H100.", "HSE06 relaxations and searches for lower states under strain of the perfect supercell, in the DFT code, 2 runs (170 atoms): 53 to 57 s each on one H200.", "HSE06 relaxations and searches for lower states under strain of the perfect supercell, in the DFT code (170 atoms): 91 s on one H100.", "HSE06 relaxations and searches for lower states under strain, in the DFT code, 3 runs (170 atoms): 200 to 300 s each on one H100.", "DD-r²SCAN relaxation and search for lower states of the perfect supercell, in the DFT code (170 atoms): 42 s on one H200.", "DD-r²SCAN relaxation and search for lower states, in the DFT code, 3 runs (170 atoms): 48 to 62 s each on one H100.", "r²SCAN relaxation and search for lower states of the perfect supercell, in the DFT code (170 atoms): 139 s on 8 vCPUs (AMD EPYC).", "r²SCAN relaxation and search for lower states, in the DFT code, 3 runs (170 atoms): 232 to 546 s each on 8 vCPUs (AMD EPYC 9755)."]}